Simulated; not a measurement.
{"material": "Fm-3m Li₂S(110) on Fm-3m MnSe(100)", "family": "junctions of semiconductors and insulators", "design": {"substrate": "MnSe", "film": "Li2S", "fit": 1}, "method": "One abrupt interface between two stoichiometric slabs in vacuum, at 0 K, with the film strained to the substrate. Indices are on the axes of each space group's standard setting. Each crystal was relaxed beforehand in r²SCAN+rVV10 in VASP. The learned potential PET-MAD ranked its faces and endings, and with D3 chose the arrangement, and but for magnetic metals and some other magnets set the film's thinning and inner displacements and each slab's far face, which DFT holds as they are. r²SCAN+rVV10 in our DFT code (PAW, 480 eV, dipole correction) relaxed up to 6 Å on each side of the interface, and the same atoms of each slab alone, for up to three pairs of endings. The values are those of the pair with the highest work of separation less the cost of its two cuts, which is the potential's less what the bare slabs gain in DFT. Band edges are those of the unstrained bulk crystals in HSE06, plus any spin–orbit shift from r²SCAN in VASP, lined up by the atoms' potentials in each slab's middle, and followed to the interface along any field there.", "check_against_measurements": {"summary": "The valence offsets were compared with published measurements on 103 pairs, whatever face was measured, and the conduction offsets on 40, many of them derived from measured gaps. They were 0.91 and 0.93 eV off (root mean square). Half of the valence offsets were within 0.38 eV, but 19 missed by over 1 eV, and the worst by 3.9 eV. Sorted afterwards, those with a face that is said to be made neutral by a partly filled plane, or with a warning of a field, did no better than predicting no change, and those with a gap of over 6 eV were about 1.2 eV off. The work and the dipole are unchecked. About a fifth of the library was added after this comparison: most of its magnets, ordered alloys and semimetals, every crystal of over 24 atoms, and those with Pr, Nd or a noble gas.", "properties": {"valence offset": {"bar": "missed, with a mean error in a change of 0.92 eV, against a bar of 0.35 and 1.76 for predicting no change", "least_change_taken_as_resolved": "0.95 eV"}, "conduction offset": {"bar": "missed, with a mean error in a change of 0.70 eV, against a bar of 0.35 and 1.42 for predicting no change", "least_change_taken_as_resolved": "0.95 eV"}}}, "known_limit": "Our DFT code often warns that a k-mesh, which is shifted off Γ, lacks the crystal's symmetry. For 107 bulk crystals with that warning, the HSE06 gaps were within 0.1 eV of VASP's. Its effect on the slabs is untested.", "warnings": ["HSE06 can miss a magnet's gap by over 1 eV. It makes those of iron(III)'s and chromium(III)'s oxides too wide, and those of manganese(II)'s compounds too narrow.", "Nothing tests how far the two crystals would react in time, or whether this interface could be grown. Other faces, endings or oxygen contents can give very different values."], "substrate": {"formula": "MnSe", "space_group": "Fm-3m", "lattice_lengths_A": [5.398, 5.398, 5.398], "face": "(100)", "cells_in_the_ending": 1, "outer_planes_before_relaxing": "Mn₂Se₂, Mn₂Se₂ at 2.7 Å", "on_the_relaxed_bare_face": "each element's outermost atom lies at a depth of 0.0 Å for Se and 0.3 Å for Mn", "space_group_note": "The group is that without the spins. The cell was relaxed in a magnetic order of lower symmetry.", "hse06_gap_eV": 2.2, "r2scan_rvv10_gap_without_spin_orbit_coupling_eV": 1.45, "spin_orbit_coupling_included": true, "bare_ionisation_energy_eV": 4.96, "bare_electron_affinity_eV": 2.76}, "film": {"formula": "Li2S", "space_group": "Fm-3m", "lattice_lengths_A": [5.66, 5.66, 5.66], "face": "(110)", "cells_in_the_ending": 1, "outer_planes_before_relaxing": "Li₂S, Li₂S at 2.0 Å", "on_the_relaxed_bare_face": "each element's outermost atom lies at a depth of 0.0 Å for S and 0.0 Å for Li", "note": "The lattice lengths are the unstrained crystal's, and the bare levels the strained film's.", "hse06_gap_eV": 4.32, "r2scan_rvv10_gap_without_spin_orbit_coupling_eV": 3.8, "spin_orbit_coupling_included": false, "bare_ionisation_energy_eV": 5.95, "bare_electron_affinity_eV": 1.63}, "fit": "4 cells of Li₂S(110) on 3 of MnSe(100), with [1-10] along [01-1], in 87.4 Å² and 216 atoms; the film is strained by +1.2% and −4.7% in the plane and +0.8% along its normal", "values": {"valence_offset_eV": -1.6, "conduction_offset_eV": 0.52, "work_of_separation_J_per_m2": 0.85, "shortest_distance_across_A": 2.55, "interface_dipole_eV": -0.61, "alignment": "straddling (type I), with the lower conduction edge in MnSe and the higher valence edge in MnSe"}, "standard_errors": {}, "definitions": {"valence_offset_eV": "The film's valence edge less the substrate's.", "conduction_offset_eV": "The film's conduction edge less the substrate's.", "work_of_separation_J_per_m2": "The energy to part the interface into two relaxed slabs, with the film still strained.", "shortest_distance_across_A": "The shortest distance between an atom of the substrate and one of the film.", "interface_dipole_eV": "How far joining raises the film's levels against the substrate's, from where a common vacuum level puts them."}, "search": ["the learned potential PET-MAD, with D3's dispersion, relaxed 32 placings, and has a work of separation of 0.97 J/m² for this one", "MnSe ends, before relaxing and in one cell of its face, in Mn₂Se₂, Mn₂Se₂ at 2.7 Å", "Li₂S ends, before relaxing and in one cell of its face, in Li₂S, Li₂S at 2.0 Å", "the potential has no spin, and was given Mg in place of Mn"], "other_endings": [], "bonding": "shortest distance across 2.55 Å (S–Mn, the film's atom first); contacts within 1.17 times their covalent radii and 0.7 Å of both atoms' shortest: S–Mn 4.6 per nm² at 2.55 Å, Li–Se 9.2 per nm² at 2.58–2.67 Å", "magnetism": ["bulk MnSe is antiferromagnetic, with 4.4 µB on Mn, which came lowest from 3 collinear starts in VASP's r²SCAN before it was relaxed, by 59 meV for each magnetic atom; longer and non-collinear orders weren't tried, and the real crystal's may differ", "in our DFT code's spheres, which differ from VASP's, its magnetic atoms nearest the interface have 4.2 to 4.3 µB on Mn, against 4.3 µB on Mn at the bare face; inside the slab they have 4.3 to 4.4 µB on Mn", "MnSe's cells are counted as magnetic ones, and its slab's moments needn't cancel", "MnSe's spin–orbit shifts are for one arbitrary direction of its spins", "with spins started as in the bulk, the joined cell has 0.0 µB, and its parts 0.0"], "moments_of_the_structures_atoms_bohr_magnetons": [4.36, 0.02, -4.36, -0.02, 4.38, -0.01, -4.38, 0.01, 4.36, 0.0, -4.36, -0.0, 4.35, -0.0, -4.35, 0.0, 4.35, 0.0, -4.35, -0.0, 4.35, 0.0, -4.35, -0.0, 4.37, -0.0, -4.37, 0.0, 4.34, -0.01, -4.34, 0.01, 4.33, -0.01, -4.21, 0.01, 4.36, 0.02, -4.36, -0.02, 4.38, -0.01, -4.38, 0.01, 4.36, 0.0, -4.36, -0.0, 4.35, -0.0, -4.35, 0.0, 4.35, 0.0, -4.35, -0.0, 4.35, -0.0, -4.35, 0.0, 4.28, -0.0, -4.28, 0.0, 4.34, 0.01, -4.34, -0.01, 4.21, -0.01, -4.33, 0.01, 4.36, 0.02, -4.36, -0.02, 4.38, -0.01, -4.38, 0.01, 4.36, 0.0, -4.36, -0.0, 4.35, -0.0, -4.35, 0.0, 4.35, -0.0, -4.35, 0.0, 4.35, 0.0, -4.35, -0.0, 4.37, -0.0, -4.37, 0.0, 4.38, -0.01, -4.38, 0.01, 4.33, -0.01, -4.33, 0.01, 0.0, -0.0, -0.0, 0.0, 0.0, -0.0, 0.0, -0.0, -0.0, -0.0, 0.0, -0.0, -0.0, -0.0, 0.0, 0.0, -0.0, -0.0, -0.0, -0.0, 0.0, 0.0, 0.0, -0.0, -0.0, -0.0, 0.02, -0.0, 0.0, -0.0, 0.0, 0.0, 0.0, 0.0, -0.0, -0.0, -0.0, 0.0, -0.0, -0.0, -0.0, 0.0, 0.0, -0.0, -0.0, -0.0, -0.0, 0.0, 0.0, 0.0, -0.0, -0.0, -0.0, 0.02, -0.0, -0.0, -0.0, -0.0, -0.0, -0.0, 0.0, -0.0, 0.0, 0.0, -0.0, 0.0, 0.0, 0.0, -0.0, -0.0, 0.0, 0.0, 0.0, 0.0, -0.0, -0.0, -0.0, 0.0, 0.0, 0.0, -0.02, -0.0, -0.0, -0.0, 0.0, -0.0, 0.0, 0.0, -0.0, 0.0, 0.0, -0.0, 0.0, 0.0, 0.0, -0.0, -0.0, 0.0, 0.0, 0.0, 0.0, -0.0, -0.0, -0.0, 0.0, 0.0, 0.0, -0.02], "structure": {"cell_A": [[0.0, 7.63, 0.0], [-11.459, 0.0, 0.0], [0.0, 0.0, 53.76]], "symbols": "Mn Se Mn Se Mn Se Mn Se Mn Se Mn Se Mn Se Mn Se Mn Se Mn Se Mn Se Mn Se Mn Se Mn Se Mn Se Mn Se Mn Se Mn Se Mn Se Mn Se Mn Se Mn Se Mn Se Mn Se Mn Se Mn Se Mn Se Mn Se Mn Se Mn Se Mn Se Mn Se Mn Se Mn Se Mn Se Mn Se Mn Se Mn Se Mn Se Mn Se Mn Se Mn Se Mn Se Mn Se Mn Se Mn Se Mn Se Mn Se Mn Se Mn Se Mn Se Mn Se Mn Se Mn Se Li Li S Li Li S Li Li S Li Li S Li Li S Li Li S Li Li S Li Li S Li Li S Li Li S Li Li S Li Li S Li Li S Li Li S Li Li S Li Li S Li Li S Li Li S Li Li S Li Li S Li Li S Li Li S Li Li S Li Li S Li Li S Li Li S Li Li S Li Li S Li Li S Li Li S Li Li S Li Li S Li Li S Li Li S Li Li S Li Li S", "substrate_atoms": 108, "positions_from_the_learned_potential_A": [[-7.64, 7.61, 6.88], [-5.73, 1.88, 6.66], [-7.64, 3.79, 6.88], [-5.73, 5.69, 6.66], [-5.73, 1.88, 9.41], [-7.64, 3.79, 9.52], [-5.73, 5.7, 9.41], [-7.64, 7.6, 9.52], [-7.64, 3.79, 12.22], [-5.73, 5.7, 12.22], [-7.64, 7.6, 12.22], [-5.73, 1.88, 12.22], [-5.73, 5.7, 14.92], [-7.64, 7.61, 14.92], [-5.73, 1.88, 14.92], [-7.64, 3.79, 14.92], [-7.64, 7.61, 17.62], [-5.73, 1.89, 17.62], [-7.64, 3.8, 17.62], [-5.73, 5.7, 17.62], [-5.73, 1.89, 20.32], [-7.64, 3.8, 20.32], [-5.73, 5.71, 20.32], [-7.64, 7.62, 20.32], [-7.64, 3.81, 23.02], [-5.73, 5.71, 23.02], [-7.64, 7.62, 23.02], [-5.73, 1.9, 23.02], [-5.76, 5.72, 25.74], [-7.67, 7.62, 25.86], [-5.76, 1.91, 25.74], [-7.67, 3.81, 25.86], [-7.55, 0.0, 28.7], [-5.61, 1.9, 28.42], [-3.81, 3.81, 28.16], [-5.62, 5.72, 28.42], [-3.82, 7.61, 6.88], [-1.91, 1.88, 6.66], [-3.82, 3.79, 6.88], [-1.91, 5.69, 6.66], [-1.91, 1.88, 9.41], [-3.82, 3.79, 9.52], [-1.91, 5.7, 9.41], [-3.82, 7.6, 9.52], [-3.82, 3.79, 12.22], [-1.91, 5.7, 12.22], [-3.82, 7.6, 12.22], [-1.91, 1.88, 12.22], [-1.91, 5.7, 14.92], [-3.82, 7.61, 14.92], [-1.91, 1.88, 14.92], [-3.82, 3.79, 14.92], [-3.82, 7.61, 17.62], [-1.91, 1.89, 17.62], [-3.82, 3.8, 17.62], [-1.91, 5.7, 17.62], [-1.91, 1.89, 20.32], [-3.82, 3.8, 20.32], [-1.91, 5.71, 20.32], [-3.82, 7.62, 20.32], [-3.82, 3.81, 23.02], [-1.91, 5.71, 23.02], [-3.82, 7.62, 23.02], [-1.91, 1.9, 23.02], [-1.88, 5.72, 25.74], [-3.82, 7.63, 25.61], [-1.88, 1.91, 25.74], [-3.82, 3.81, 25.61], [-3.82, 7.63, 28.16], [-2.02, 1.9, 28.42], [-0.08, 3.81, 28.7], [-2.02, 5.72, 28.42], [-0.0, 7.61, 6.88], [-9.55, 1.88, 6.66], [-0.0, 3.79, 6.88], [-9.55, 5.69, 6.66], [-9.55, 1.88, 9.41], [-0.0, 3.79, 9.52], [-9.55, 5.7, 9.41], [-0.0, 7.6, 9.52], [-11.46, 3.79, 12.22], [-9.55, 5.7, 12.22], [-11.46, 7.6, 12.22], [-9.55, 1.88, 12.22], [-9.55, 5.7, 14.92], [-11.46, 7.61, 14.92], [-9.55, 1.88, 14.92], [-11.46, 3.79, 14.92], [-11.46, 7.61, 17.62], [-9.55, 1.89, 17.62], [-11.46, 3.8, 17.62], [-9.55, 5.7, 17.62], [-9.55, 1.89, 20.32], [-11.46, 3.8, 20.32], [-9.55, 5.71, 20.32], [-11.46, 7.62, 20.32], [-11.46, 3.81, 23.02], [-9.55, 5.71, 23.02], [-11.46, 7.62, 23.02], [-9.55, 1.9, 23.02], [-9.55, 5.72, 25.84], [-11.42, 7.63, 25.86], [-9.54, 1.91, 25.84], [-11.42, 3.81, 25.85], [-0.08, 7.63, 28.71], [-9.54, 1.9, 28.86], [-7.55, 3.81, 28.7], [-9.54, 5.72, 28.85], [-11.11, 1.91, 47.06], [-7.98, 1.91, 47.06], [-0.95, 0.0, 47.1], [-8.07, 0.0, 45.12], [-11.02, 0.0, 45.12], [-9.54, 1.91, 45.17], [-10.95, 1.91, 43.12], [-8.13, 1.91, 43.12], [-0.95, 3.82, 43.1], [-8.08, 3.82, 41.12], [-11.0, 0.0, 41.12], [-9.54, 1.91, 41.12], [-10.95, 1.91, 39.1], [-8.13, 1.91, 39.1], [-0.95, 0.0, 39.1], [-8.08, 0.0, 37.09], [-11.0, 3.82, 37.09], [-9.54, 1.91, 37.08], [-10.98, 1.91, 35.12], [-8.1, 1.91, 35.12], [-0.98, 7.63, 35.1], [-8.13, 7.63, 33.18], [-10.96, 0.0, 33.18], [-9.54, 1.91, 33.2], [-10.86, 1.9, 31.17], [-8.23, 1.91, 31.17], [-0.76, 7.63, 31.2], [-5.38, 1.91, 47.06], [-2.25, 1.91, 47.06], [-6.68, 0.0, 47.1], [-2.34, 0.0, 45.12], [-5.29, 0.0, 45.12], [-3.81, 1.91, 45.17], [-5.22, 1.91, 43.12], [-2.4, 1.91, 43.12], [-6.68, 3.82, 43.1], [-2.35, 3.82, 41.12], [-5.27, 0.0, 41.12], [-3.81, 1.91, 41.12], [-5.22, 1.91, 39.1], [-2.4, 1.91, 39.1], [-6.67, 0.0, 39.1], [-2.35, 0.0, 37.09], [-5.27, 3.82, 37.09], [-3.81, 1.91, 37.08], [-5.2, 1.91, 35.04], [-2.43, 1.91, 35.04], [-6.64, 0.0, 35.1], [-2.34, 7.63, 33.02], [-5.28, 7.63, 33.02], [-3.81, 1.91, 32.92], [-5.47, 1.91, 30.97], [-2.16, 1.91, 30.98], [-6.87, 7.63, 31.2], [-11.11, 5.73, 47.06], [-7.98, 5.73, 47.06], [-0.95, 3.82, 47.1], [-8.07, 3.82, 45.12], [-11.02, 3.82, 45.12], [-9.54, 5.72, 45.17], [-10.95, 5.73, 43.12], [-8.13, 5.72, 43.12], [-0.95, 0.0, 43.1], [-8.08, 0.0, 41.12], [-11.0, 3.82, 41.12], [-9.54, 5.72, 41.12], [-10.95, 5.72, 39.1], [-8.13, 5.73, 39.1], [-0.95, 3.82, 39.1], [-8.08, 3.82, 37.09], [-11.0, 0.0, 37.09], [-9.54, 5.72, 37.08], [-10.98, 5.72, 35.12], [-8.1, 5.72, 35.12], [-0.98, 3.82, 35.1], [-8.13, 3.81, 33.18], [-10.96, 3.81, 33.18], [-9.54, 5.72, 33.2], [-10.86, 5.72, 31.17], [-8.23, 5.72, 31.17], [-0.75, 3.81, 31.2], [-5.38, 5.73, 47.06], [-2.25, 5.73, 47.06], [-6.68, 3.82, 47.1], [-2.34, 3.82, 45.12], [-5.29, 3.82, 45.12], [-3.81, 5.72, 45.17], [-5.22, 5.73, 43.12], [-2.4, 5.72, 43.12], [-6.68, 0.0, 43.1], [-2.35, 0.0, 41.12], [-5.27, 3.82, 41.12], [-3.81, 5.72, 41.12], [-5.22, 5.72, 39.1], [-2.4, 5.73, 39.1], [-6.67, 3.82, 39.1], [-2.35, 3.82, 37.09], [-5.27, 0.0, 37.09], [-3.81, 5.72, 37.08], [-5.19, 5.72, 35.05], [-2.43, 5.72, 35.04], [-6.64, 3.82, 35.1], [-2.34, 3.81, 33.02], [-5.28, 3.82, 33.02], [-3.81, 5.72, 32.92], [-5.47, 5.72, 30.97], [-2.16, 5.72, 30.97], [-6.87, 3.81, 31.2]], "relaxed_positions_A": [[-7.64, 7.61, 6.88], [-5.73, 1.88, 6.66], [-7.64, 3.79, 6.88], [-5.73, 5.69, 6.66], [-5.73, 1.88, 9.41], [-7.64, 3.79, 9.52], [-5.73, 5.7, 9.41], [-7.64, 7.6, 9.52], [-7.64, 3.79, 12.22], [-5.73, 5.7, 12.22], [-7.64, 7.6, 12.22], [-5.73, 1.88, 12.22], [-5.73, 5.7, 14.92], [-7.64, 7.61, 14.92], [-5.73, 1.88, 14.92], [-7.64, 3.79, 14.92], [-7.64, 7.61, 17.62], [-5.73, 1.89, 17.62], [-7.64, 3.8, 17.62], [-5.73, 5.7, 17.62], [-5.73, 1.89, 20.32], [-7.64, 3.8, 20.32], [-5.73, 5.71, 20.32], [-7.64, 7.62, 20.32], [-7.64, 3.81, 23.02], [-5.73, 5.71, 23.02], [-7.64, 7.62, 23.02], [-5.73, 1.9, 23.02], [-5.77, 5.71, 25.73], [-7.67, 7.62, 25.85], [-5.77, 1.89, 25.73], [-7.67, 3.8, 25.84], [-7.55, 0.01, 28.7], [-5.61, 1.91, 28.37], [-3.82, 3.84, 28.11], [-5.61, 5.73, 28.37], [-3.82, 7.61, 6.88], [-1.91, 1.88, 6.66], [-3.82, 3.79, 6.88], [-1.91, 5.69, 6.66], [-1.91, 1.88, 9.41], [-3.82, 3.79, 9.52], [-1.91, 5.7, 9.41], [-3.82, 7.6, 9.52], [-3.82, 3.79, 12.22], [-1.91, 5.7, 12.22], [-3.82, 7.6, 12.22], [-1.91, 1.88, 12.22], [-1.91, 5.7, 14.92], [-3.82, 7.61, 14.92], [-1.91, 1.88, 14.92], [-3.82, 3.79, 14.92], [-3.82, 7.61, 17.62], [-1.91, 1.89, 17.62], [-3.82, 3.8, 17.62], [-1.91, 5.7, 17.62], [-1.91, 1.89, 20.32], [-3.82, 3.8, 20.32], [-1.91, 5.71, 20.32], [-3.82, 7.62, 20.32], [-3.82, 3.81, 23.02], [-1.91, 5.71, 23.02], [-3.82, 7.62, 23.02], [-1.91, 1.9, 23.02], [-1.87, 5.71, 25.73], [-3.82, 7.62, 25.59], [-1.87, 1.89, 25.73], [-3.82, 3.8, 25.59], [-3.82, 7.66, 28.11], [-2.02, 1.91, 28.37], [-0.08, 3.82, 28.7], [-2.02, 5.73, 28.37], [-0.0, 7.61, 6.88], [-9.55, 1.88, 6.66], [-0.0, 3.79, 6.88], [-9.55, 5.69, 6.66], [-9.55, 1.88, 9.41], [-0.0, 3.79, 9.52], [-9.55, 5.7, 9.41], [-0.0, 7.6, 9.52], [-11.46, 3.79, 12.22], [-9.55, 5.7, 12.22], [-11.46, 7.6, 12.22], [-9.55, 1.88, 12.22], [-9.55, 5.7, 14.92], [-11.46, 7.61, 14.92], [-9.55, 1.88, 14.92], [-11.46, 3.79, 14.92], [-11.46, 7.61, 17.62], [-9.55, 1.89, 17.62], [-11.46, 3.8, 17.62], [-9.55, 5.7, 17.62], [-9.55, 1.89, 20.32], [-11.46, 3.8, 20.32], [-9.55, 5.71, 20.32], [-11.46, 7.62, 20.32], [-11.46, 3.81, 23.02], [-9.55, 5.71, 23.02], [-11.46, 7.62, 23.02], [-9.55, 1.9, 23.02], [-9.55, 5.71, 25.85], [-11.42, 7.62, 25.85], [-9.55, 1.9, 25.84], [-11.42, 3.8, 25.85], [-0.08, 7.64, 28.7], [-9.54, 1.91, 28.82], [-7.55, 3.82, 28.7], [-9.55, 5.72, 28.82], [-11.11, 1.91, 47.09], [-7.98, 1.91, 47.09], [-0.95, -0.0, 47.14], [-8.07, -0.0, 45.15], [-11.02, -0.0, 45.16], [-9.54, 1.91, 45.21], [-10.95, 1.91, 43.16], [-8.13, 1.91, 43.16], [-0.95, 3.81, 43.14], [-8.09, 3.81, 41.15], [-11.0, 0.0, 41.15], [-9.54, 1.91, 41.15], [-10.95, 1.91, 39.14], [-8.13, 1.91, 39.14], [-0.95, -0.0, 39.14], [-8.09, -0.0, 37.12], [-11.0, 3.82, 37.12], [-9.54, 1.91, 37.12], [-10.98, 1.91, 35.13], [-8.1, 1.91, 35.13], [-0.98, 7.63, 35.11], [-8.13, 7.63, 33.17], [-10.96, -0.0, 33.17], [-9.54, 1.91, 33.18], [-10.86, 1.9, 31.14], [-8.23, 1.91, 31.14], [-0.76, 7.63, 31.16], [-5.38, 1.91, 47.09], [-2.25, 1.91, 47.09], [-6.68, -0.0, 47.14], [-2.34, -0.0, 45.15], [-5.29, -0.0, 45.16], [-3.81, 1.91, 45.21], [-5.22, 1.91, 43.16], [-2.4, 1.91, 43.16], [-6.68, 3.81, 43.14], [-2.36, 3.81, 41.15], [-5.27, 0.0, 41.15], [-3.81, 1.91, 41.15], [-5.22, 1.91, 39.14], [-2.4, 1.91, 39.14], [-6.68, -0.0, 39.14], [-2.36, -0.0, 37.12], [-5.27, 3.82, 37.12], [-3.81, 1.91, 37.12], [-5.2, 1.91, 35.06], [-2.43, 1.91, 35.06], [-6.64, -0.0, 35.11], [-2.34, 7.63, 33.02], [-5.28, 7.63, 33.02], [-3.81, 1.91, 32.91], [-5.44, 1.9, 30.95], [-2.18, 1.9, 30.95], [-6.87, 7.63, 31.16], [-11.11, 5.72, 47.09], [-7.98, 5.72, 47.09], [-0.95, 3.81, 47.14], [-8.07, 3.81, 45.15], [-11.02, 3.81, 45.16], [-9.54, 5.72, 45.21], [-10.95, 5.72, 43.16], [-8.13, 5.72, 43.16], [-0.95, -0.0, 43.14], [-8.09, -0.0, 41.15], [-11.0, 3.82, 41.15], [-9.54, 5.72, 41.15], [-10.95, 5.72, 39.14], [-8.13, 5.72, 39.14], [-0.95, 3.81, 39.14], [-8.09, 3.81, 37.12], [-11.0, 0.0, 37.12], [-9.54, 5.72, 37.12], [-10.98, 5.72, 35.13], [-8.1, 5.72, 35.13], [-0.98, 3.81, 35.11], [-8.13, 3.81, 33.17], [-10.96, 3.81, 33.17], [-9.54, 5.72, 33.18], [-10.86, 5.72, 31.14], [-8.23, 5.72, 31.14], [-0.76, 3.81, 31.16], [-5.38, 5.72, 47.09], [-2.25, 5.72, 47.09], [-6.68, 3.81, 47.14], [-2.34, 3.81, 45.15], [-5.29, 3.81, 45.16], [-3.81, 5.72, 45.21], [-5.22, 5.72, 43.16], [-2.4, 5.72, 43.16], [-6.68, -0.0, 43.14], [-2.36, -0.0, 41.15], [-5.27, 3.82, 41.15], [-3.81, 5.72, 41.15], [-5.22, 5.72, 39.14], [-2.4, 5.72, 39.14], [-6.68, 3.81, 39.14], [-2.36, 3.81, 37.12], [-5.27, 0.0, 37.12], [-3.81, 5.72, 37.12], [-5.2, 5.72, 35.06], [-2.43, 5.72, 35.06], [-6.64, 3.82, 35.11], [-2.34, 3.81, 33.02], [-5.28, 3.81, 33.02], [-3.81, 5.72, 32.91], [-5.44, 5.72, 30.94], [-2.18, 5.72, 30.95], [-6.87, 3.81, 31.16]], "largest_force_eV_per_A": 0.036}, "run_times": ["structure search with the learned potential PET-MAD and D3 (216 atoms): 244 s on 16 vCPUs (AMD EPYC).", "r²SCAN+rVV10 potentials and edges of a bulk crystal in our DFT code, 2 runs (3 to 4 atoms): 6 to 10 s each on 16 vCPUs (AMD EPYC).", "HSE06 band edges of a bulk crystal in our DFT code, 2 runs (3 to 4 atoms): 5 to 18 s each on 16 vCPUs (AMD EPYC).", "r²SCAN+rVV10 relaxation of a slab in our DFT code, 3 runs (108 to 216 atoms): 36 to 1,148 s each on 16 vCPUs (AMD EPYC).", "r²SCAN+rVV10 single point of a slab in our DFT code (216 atoms): 525 s on 60 vCPUs (Intel Xeon).", "r²SCAN+rVV10 single point of a slab in our DFT code, 2 runs (108 atoms): 30 to 214 s each on 16 vCPUs (AMD EPYC, Intel Xeon)."]}